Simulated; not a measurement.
{"series": "Adsorption of the chlorosilanes on fluorinated wurtzite ZnO(10-10), with 11.9 F per nm², beyond DFT", "what_changes": "the number of Cl", "about": "These values are gathered from the members' own records, and the series may have further members that aren't given here. A pair of members is compared in the methods that have both. The methods disagree on it if two put it in opposite orders, each by more than any stated margin, and it's otherwise too close to tell if one is within that margin. Signs are counted likewise. A percentage is null where the mean size is within the margin. Agreement between methods doesn't show that they're right.", "quantities": [{"quantity": "adsorption energy, in eV", "methods_and_checks": ["Plane-wave PAW DFT, with one adsorbate in a periodic slab's cell. A learned potential proposed the poses, r²SCAN+rVV10 relaxed the best, and the other functionals took its lowest structure, which they relaxed again on metals and left as it was elsewhere, so another form may be lower in them. Each value is for the lowest structure found in which the adsorbate stays whole, counted from the clean slab and the free adsorbate, and is negative for binding. A member that reacted in every start, or in effect in its lowest structure, is missing. Reactions weren't searched for and no barrier was calculated, so a member with no remark on a lower product may be only metastable too. Members can also differ in their cell, as each one's coverage shows, and unlike surfaces in their slab's thickness and in how fully they're ended. The methods beyond DFT are single points on r²SCAN+rVV10's structures. The RPA takes the whole slab and PBEsol's orbitals, and rSE adds renormalised single excitations. A CCSD(T)-corrected value is RPA+rSE's on the slab, or failing that r²SCAN+rVV10's, plus CCSD(T)'s difference from it on a capped cluster."], "members": [{"member": "SiH4", "note": "0.7 per nm²; H partly bonded to the surface's Zn at 2.08 Å; counted from a metastable form of the clean slab; in r²SCAN+rVV10 its class is unchecked against measurements; in RPA+rSE its class is unchecked against measurements; a value beyond DFT has a doubt", "RPA+rSE": -0.31, "RPA": -0.15, "r²SCAN+rVV10": -0.37, "rev-vdW-DF2": -0.24, "RPBE-D3": -0.26, "HSE06-D3": -0.34, "ωB97M-V": -0.33}, {"member": "SiCl4", "note": "0.7 per nm²; no bond to the surface; counted from a metastable form of the clean slab; the search also met a lower product of a reaction, at -1.74 eV in r²SCAN+rVV10; in r²SCAN+rVV10 its class is unchecked against measurements; in RPA+rSE its class is unchecked against measurements", "RPA+rSE": -0.48, "RPA": -0.33, "r²SCAN+rVV10": -0.54, "rev-vdW-DF2": -0.37, "RPBE-D3": -0.36, "HSE06-D3": -0.56, "ωB97M-V": -0.53}], "agreement": {"margin": 0.05, "all methods": {"on_each_member's_sign": {"agree": 2, "disagree": 0}, "on_each_pair's_order": {"agree": 1, "disagree": 0}}, "RPA against RPA+rSE": {"on_each_member's_sign": {"agree": 2, "disagree": 0}, "on_each_pair's_order": {"agree": 1, "disagree": 0}, "mean_difference": 0.155, "mean_absolute_difference_as_percent_of_the_mean_size": 39.2, "mean_absolute_difference_in_changes_between_members_as_percent_of_their_mean_size": 5.9}, "r²SCAN+rVV10 against RPA+rSE": {"on_each_member's_sign": {"agree": 2, "disagree": 0}, "on_each_pair's_order": {"agree": 1, "disagree": 0}, "mean_difference": -0.06, "mean_absolute_difference_as_percent_of_the_mean_size": 15.2, "mean_absolute_difference_in_changes_between_members_as_percent_of_their_mean_size": 0.0}, "rev-vdW-DF2 against RPA+rSE": {"on_each_member's_sign": {"agree": 2, "disagree": 0}, "on_each_pair's_order": {"agree": 1, "disagree": 0}, "mean_difference": 0.09, "mean_absolute_difference_as_percent_of_the_mean_size": 22.8, "mean_absolute_difference_in_changes_between_members_as_percent_of_their_mean_size": 23.5}, "RPBE-D3 against RPA+rSE": {"on_each_member's_sign": {"agree": 2, "disagree": 0}, "on_each_pair's_order": {"agree": 1, "disagree": 0}, "mean_difference": 0.085, "mean_absolute_difference_as_percent_of_the_mean_size": 21.5, "mean_absolute_difference_in_changes_between_members_as_percent_of_their_mean_size": 41.2}, "HSE06-D3 against RPA+rSE": {"on_each_member's_sign": {"agree": 2, "disagree": 0}, "on_each_pair's_order": {"agree": 1, "disagree": 0}, "mean_difference": -0.055, "mean_absolute_difference_as_percent_of_the_mean_size": 13.9, "mean_absolute_difference_in_changes_between_members_as_percent_of_their_mean_size": 29.4}, "ωB97M-V against RPA+rSE": {"on_each_member's_sign": {"agree": 2, "disagree": 0}, "on_each_pair's_order": {"agree": 1, "disagree": 0}, "mean_difference": -0.035, "mean_absolute_difference_as_percent_of_the_mean_size": 8.9, "mean_absolute_difference_in_changes_between_members_as_percent_of_their_mean_size": 17.6}}}]}